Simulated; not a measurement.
{"material": "Pnma Ru₂Si(010) on I-42d CuBS₂(101)", "family": "metals on semiconductors and insulators", "design": {"substrate": "CuBS2", "film": "Ru2Si", "fit": 1}, "method": "One abrupt interface between two stoichiometric slabs in vacuum, at 0 K, with the film strained to the substrate. Indices are on the axes of each space group's standard setting. Each crystal was relaxed beforehand in r²SCAN+rVV10 in VASP. The learned potential PET-MAD ranked its faces and endings, and with D3 chose the arrangement, and but for magnetic metals and some other magnets set the film's thinning and inner displacements and each slab's far face, which DFT holds as they are. r²SCAN+rVV10 in our DFT code (PAW, 480 eV, dipole correction) relaxed up to 6 Å on each side of the interface, and the same atoms of each slab alone, for up to three pairs of endings. The values are those of the pair with the highest work of separation less the cost of its two cuts, which is the potential's less what the bare slabs gain in DFT. Band edges are those of the unstrained bulk crystals in HSE06, plus any spin–orbit shift from r²SCAN in VASP, lined up by the atoms' potentials in each slab's middle, and followed to the interface along any field there.", "check_against_measurements": {"summary": "The barriers were compared with published measurements on 249 pairs, whatever face was measured and with a pair's two barriers related by its measured gap, and were 0.45 eV off for electrons and 0.53 for holes (root mean square), with the largest misses on wide gaps. Their differences between two substrates under one metal beat predicting none, though for electrons only narrowly without the gaps of over 5 eV, but those between two metals on one substrate didn't: they were 0.44 eV off against 0.38, though 70% of those measured at 0.2 eV or more had the right sign. The works were compared with those of 62 pairs, mostly from liquid drops on ceramics or glass and then raised by 28% (the median by which the solid metals' calculated surface energies exceed their liquids' measured surface tensions), and were 0.76 J/m² too high on average, most of all on nitrides, SiC and diamond, and their differences were worse than predicting none (1.04 against 0.54 J/m²). The dipole is unchecked. Where two metals' barriers were calculated to differ by 0.65 eV or more, the measured difference was typically a third of that, so a ranking of metals is the calculation's, and may not hold in real contacts. The 25 electron barriers that were calculated at 0.6 eV or less, with 1.5 eV or more for holes, were 0.5 eV too low on average. About a fifth of the library was added after this comparison: most of its magnets, ordered alloys and semimetals, every crystal of over 24 atoms, and those with Pr, Nd or a noble gas. Eleven electron barriers with those metals, seven of them Cr's, were then 0.77 eV off, or 0.43 without Cr on BN, which was 2.2 eV too low. Three more were stopped unfinished.", "properties": {"electron barrier": {"bar": "missed, with an error in a change of substrate of 0.63 eV, against a bar of 0.40 and 1.31 for predicting no change", "least_change_taken_as_resolved": "0.65 eV"}, "hole barrier": {"bar": "missed, with an error in a change of substrate of 0.80 eV, against a bar of 0.40 and 1.71 for predicting no change", "least_change_taken_as_resolved": "0.8 eV"}}, "failed": {"a barrier's change between two metals on one substrate": "an error of 0.44 eV, against a bar of 0.40 and 0.38 for predicting no change", "work of separation": "an error in a change of 1.04 J/m², against a bar of 0.45 and 0.54 for predicting no change"}}, "known_limit": "Against measurements of liquid metals on crystals with a gap, this method's works of separation did worse than predicting no change. They are those of ideal, clean faces, and can be many times the measured ones, above all on diamond, SiC and nitrides. Our DFT code often warns that a k-mesh, which is shifted off Γ, lacks the crystal's symmetry. For 107 bulk crystals with that warning, the HSE06 gaps were within 0.1 eV of VASP's. Its effect on the slabs is untested.", "warnings": ["Nothing tests how far the two crystals would react in time, or whether this interface could be grown. Other faces, endings or oxygen contents can give very different values."], "substrate": {"formula": "CuBS2", "space_group": "I-42d", "lattice_lengths_A": [4.974, 4.974, 9.012], "face": "(101)", "cells_in_the_ending": 1, "outer_planes_before_relaxing": "Cu, S at 0.5 Å, Cu at 1.1 Å, S at 1.9 Å", "on_the_relaxed_bare_face": "each element's outermost atom lies at a depth of 0.0 Å for S, 0.1 Å for Cu and 1.8 Å for B", "hse06_gap_eV": 2.74, "r2scan_rvv10_gap_without_spin_orbit_coupling_eV": 1.91, "spin_orbit_coupling_included": true, "bare_ionisation_energy_eV": 5.6, "bare_electron_affinity_eV": 2.87}, "film": {"formula": "Ru2Si", "space_group": "Pnma", "lattice_lengths_A": [5.26, 4.004, 7.383], "face": "(010)", "cells_in_the_ending": 1, "outer_planes_before_relaxing": "Ru₄Si₂, Ru₄Si₂ at 2.0 Å", "on_the_relaxed_bare_face": "each element's outermost atom lies at a depth of 0.0 Å for Si and 0.0 Å for Ru", "note": "The lattice lengths are the unstrained crystal's, and the bare levels the strained film's.", "bare_work_function_eV": 4.88}, "fit": "2 cells of Ru₂Si(010) on 3 of CuBS₂(101), with [101] along [1-3-1], in 76.8 Å² and 192 atoms; the film is strained by +1.1% and −2.2% in the plane and +0.5% along its normal", "values": {"electron_barrier_eV": 1.52, "hole_barrier_eV": 1.22, "work_of_separation_J_per_m2": 1.95, "shortest_distance_across_A": 2.36, "interface_dipole_eV": 0.5}, "standard_errors": {}, "definitions": {"electron_barrier_eV": "The substrate's conduction edge less the Fermi level.", "hole_barrier_eV": "The Fermi level less the substrate's valence edge.", "work_of_separation_J_per_m2": "The energy to part the interface into two relaxed slabs, with the film still strained.", "shortest_distance_across_A": "The shortest distance between an atom of the substrate and one of the film.", "interface_dipole_eV": "How far joining raises the film's levels against the substrate's, from where a common vacuum level puts them."}, "search": ["the learned potential PET-MAD, with D3's dispersion, relaxed 64 placings of 2 pairs of endings, and has a work of separation of 2.24 J/m² for this one", "CuBS₂ ends, before relaxing and in one cell of its face, in Cu, S at 0.5 Å, Cu at 1.1 Å, S at 1.9 Å", "Ru₂Si ends, before relaxing and in one cell of its face, in Ru₄Si₂, Ru₄Si₂ at 2.0 Å"], "other_endings": ["in the same DFT with CuBS₂ ending in S, B at 0.3 Å, S at 0.9 Å, B at 1.4 Å, which ranks 0.68 J/m² behind: electron barrier 1.60 eV, hole barrier 1.14 eV, dipole −0.36 eV and work of separation 1.27 J/m², with a bare ionisation energy of 6.38 eV for CuBS₂ and Ru–B nearest across (its joined cell's furthest atom, of Ru, moved 0.54 Å)"], "bonding": "shortest distance across 2.36 Å (Ru–S, the film's atom first); contacts within 1.17 times their covalent radii and 0.7 Å of both atoms' shortest: Ru–S 6.5 per nm² at 2.36–2.46 Å, Si–Cu 7.8 per nm² at 2.37–2.73 Å, Ru–Cu 18.2 per nm² at 2.44–2.94 Å", "structure": {"cell_A": [[7.462, 5.147, 0.0], [-7.462, 5.147, 0.0], [0.0, 0.0, 46.08]], "symbols": "S B S B S Cu S Cu S B S B S Cu S Cu S B S B S Cu S Cu S B S B S Cu S Cu S B S B S Cu S Cu S B S B S Cu S Cu S B S B S Cu S Cu S B S B S Cu S Cu S B S B S Cu S Cu S B S B S Cu S Cu S B S B S Cu S Cu S B S B S Cu S Cu S B S B S Cu S Cu S B S B S Cu S Cu S B S B S Cu S Cu Ru Ru Ru Ru Si Si Ru Ru Ru Ru Si Si Ru Ru Ru Ru Si Si Ru Ru Ru Ru Si Si Ru Ru Ru Ru Si Si Ru Ru Ru Ru Si Si Ru Ru Ru Ru Si Si Ru Ru Ru Ru Si Si Ru Ru Ru Ru Si Si Ru Ru Ru Ru Si Si Ru Ru Ru Ru Si Si Ru Ru Ru Ru Si Si", "substrate_atoms": 120, "positions_from_the_learned_potential_A": [[-3.76, 3.15, 6.8], [-4.71, 4.5, 7.61], [0.98, 6.21, 7.42], [-0.02, 7.71, 8.1], [1.17, 9.3, 8.44], [2.42, 5.88, 9.17], [-0.97, 7.39, 9.76], [-4.97, 3.86, 10.25], [1.24, 5.57, 11.06], [-0.0, 7.02, 11.38], [0.98, 8.61, 11.92], [0.0, 10.2, 12.46], [-1.24, 6.52, 12.78], [2.49, 8.23, 13.55], [-3.47, 4.67, 14.1], [0.0, 6.26, 14.64], [1.24, 7.97, 15.42], [-0.0, 9.43, 15.73], [-1.51, 5.87, 16.27], [2.49, 7.46, 16.82], [-3.73, 3.77, 17.13], [0.0, 5.49, 17.91], [1.51, 7.07, 18.45], [0.0, 8.66, 19.0], [-1.24, 5.23, 19.77], [2.49, 6.69, 20.08], [-3.99, 3.13, 20.63], [-4.97, 4.72, 21.17], [1.24, 6.18, 21.49], [0.0, 7.89, 22.26], [-5.96, 4.36, 22.8], [2.44, 5.85, 23.35], [-1.26, 7.56, 24.1], [-5.02, 3.95, 24.43], [1.04, 5.45, 25.06], [0.02, 7.05, 25.48], [1.1, 8.65, 25.77], [-2.87, 5.27, 27.18], [-0.81, 6.54, 27.12], [-4.83, 3.36, 27.38], [-1.28, 8.29, 6.8], [5.24, 4.5, 7.61], [-4.0, 6.21, 7.42], [2.46, 2.56, 8.1], [3.65, 4.15, 8.44], [-2.55, 5.88, 9.17], [1.52, 2.24, 9.76], [4.98, 3.86, 10.25], [-3.73, 5.57, 11.06], [2.48, 1.87, 11.38], [3.47, 3.47, 11.92], [2.49, 5.06, 12.46], [1.24, 1.37, 12.78], [-2.49, 8.23, 13.55], [6.48, 4.67, 14.1], [-4.97, 6.26, 14.64], [3.73, 2.82, 15.42], [2.49, 4.28, 15.73], [0.98, 0.72, 16.27], [-2.49, 7.46, 16.82], [-1.24, 8.92, 17.13], [-4.97, 5.49, 17.91], [-3.47, 7.07, 18.45], [2.49, 3.51, 19.0], [-6.22, 5.23, 19.77], [-2.49, 6.69, 20.08], [-1.51, 8.28, 20.63], [4.97, 4.72, 21.17], [-3.73, 6.18, 21.49], [2.49, 2.74, 22.26], [4.02, 4.33, 22.8], [-2.56, 5.87, 23.4], [1.21, 2.45, 24.16], [5.01, 3.93, 24.41], [-4.02, 5.52, 25.14], [2.5, 2.04, 25.5], [3.72, 3.49, 25.78], [7.05, 4.95, 27.07], [1.87, 1.96, 27.46], [-2.43, 8.18, 27.5], [1.21, 3.15, 6.8], [0.27, 4.5, 7.61], [-1.51, 1.06, 7.42], [-2.51, 2.56, 8.1], [-1.32, 4.15, 8.44], [-0.06, 0.73, 9.17], [4.0, 7.39, 9.76], [0.01, 3.86, 10.25], [6.22, 5.57, 11.06], [-2.49, 1.87, 11.38], [-1.51, 3.47, 11.92], [-2.49, 5.06, 12.46], [3.73, 6.52, 12.78], [-0.0, 3.08, 13.55], [1.51, 4.67, 14.1], [4.97, 6.26, 14.64], [-1.24, 2.82, 15.42], [-2.49, 4.28, 15.73], [3.47, 5.87, 16.27], [-0.0, 2.31, 16.82], [1.24, 3.77, 17.13], [4.97, 5.49, 17.91], [-0.98, 1.93, 18.45], [-2.49, 3.51, 19.0], [3.73, 5.23, 19.77], [-0.0, 1.54, 20.08], [0.98, 3.13, 20.63], [-0.0, 4.72, 21.17], [-1.24, 1.03, 21.49], [-2.49, 2.74, 22.26], [-0.97, 4.33, 22.82], [-0.04, 0.74, 23.36], [3.66, 7.63, 24.01], [-0.01, 3.94, 24.46], [5.98, 5.48, 25.05], [-2.56, 1.95, 25.39], [-1.39, 3.45, 25.77], [2.28, 5.09, 27.21], [3.75, 6.75, 26.81], [-0.38, 2.52, 27.43], [-2.5, 5.97, 39.2], [-2.99, 3.39, 39.2], [-5.27, 5.1, 39.28], [-0.23, 7.68, 39.28], [7.2, 5.04, 39.27], [2.23, 7.61, 39.26], [0.73, 6.09, 37.21], [1.24, 8.66, 37.21], [3.37, 6.86, 37.3], [-1.4, 4.29, 37.3], [-1.52, 1.89, 37.3], [-3.97, 4.46, 37.31], [-2.46, 5.92, 35.28], [-3.04, 3.34, 35.28], [-5.08, 5.16, 35.26], [-0.41, 7.73, 35.26], [-0.15, 10.14, 35.26], [2.11, 7.56, 35.26], [0.7, 6.12, 33.25], [1.27, 8.7, 33.24], [3.32, 6.91, 33.27], [-1.36, 4.31, 33.24], [-1.6, 1.91, 33.27], [-3.87, 4.45, 33.23], [-2.51, 5.9, 31.3], [-3.01, 3.34, 31.23], [-5.14, 5.16, 31.21], [-0.37, 7.72, 31.3], [-0.15, 10.15, 31.34], [2.21, 7.56, 31.17], [0.54, 6.13, 29.14], [1.14, 8.69, 29.36], [3.6, 6.73, 29.13], [-1.45, 4.29, 29.21], [-1.54, 1.87, 29.37], [-3.96, 4.41, 29.26], [4.96, 5.97, 39.2], [4.47, 3.39, 39.2], [2.19, 5.1, 39.28], [-0.23, 2.53, 39.28], [-0.27, 5.04, 39.27], [2.23, 2.47, 39.26], [0.73, 0.94, 37.21], [1.24, 3.52, 37.21], [-4.09, 6.86, 37.3], [6.06, 4.29, 37.3], [-1.52, 7.03, 37.3], [3.49, 4.46, 37.31], [5.0, 5.92, 35.28], [4.42, 3.34, 35.28], [2.38, 5.16, 35.26], [-0.41, 2.59, 35.26], [-0.15, 4.99, 35.26], [2.11, 2.42, 35.26], [0.71, 0.98, 33.29], [1.29, 3.55, 33.26], [-4.14, 6.87, 33.26], [6.08, 4.28, 33.29], [-1.64, 7.01, 33.28], [3.58, 4.5, 33.24], [4.98, 5.92, 31.39], [4.42, 3.34, 31.29], [2.29, 5.19, 31.15], [-0.29, 2.6, 31.22], [-0.2, 5.01, 31.18], [2.17, 2.43, 31.18], [0.68, 0.93, 29.16], [1.32, 3.54, 29.12], [-4.05, 6.85, 29.16], [6.02, 4.47, 29.38], [-1.64, 7.15, 29.44], [3.56, 4.34, 29.25]], "relaxed_positions_A": [[-3.76, 3.15, 6.8], [-4.71, 4.5, 7.61], [0.98, 6.21, 7.42], [-0.02, 7.71, 8.1], [1.17, 9.3, 8.44], [2.42, 5.88, 9.17], [-0.97, 7.39, 9.76], [-4.97, 3.86, 10.25], [1.24, 5.57, 11.06], [-0.0, 7.02, 11.38], [0.98, 8.61, 11.92], [0.0, 10.2, 12.46], [-1.24, 6.52, 12.78], [2.49, 8.23, 13.55], [-3.47, 4.67, 14.1], [0.0, 6.26, 14.64], [1.24, 7.97, 15.42], [0.0, 9.43, 15.73], [-1.51, 5.87, 16.27], [2.49, 7.46, 16.82], [-3.73, 3.77, 17.13], [0.0, 5.49, 17.91], [1.51, 7.07, 18.45], [0.0, 8.66, 19.0], [-1.24, 5.23, 19.77], [2.49, 6.69, 20.08], [-3.99, 3.13, 20.63], [-4.97, 4.72, 21.17], [1.24, 6.18, 21.49], [0.0, 7.89, 22.26], [-5.96, 4.35, 22.79], [2.45, 5.85, 23.35], [-1.25, 7.55, 24.08], [-5.0, 3.96, 24.43], [1.05, 5.44, 25.05], [0.02, 7.05, 25.45], [1.11, 8.66, 25.74], [-2.84, 5.26, 27.22], [-0.78, 6.57, 27.11], [-5.01, 3.12, 27.4], [-1.28, 8.29, 6.8], [5.24, 4.5, 7.61], [-4.0, 6.21, 7.42], [2.46, 2.56, 8.1], [3.65, 4.15, 8.44], [-2.55, 5.88, 9.17], [1.52, 2.24, 9.76], [4.98, 3.86, 10.25], [-3.73, 5.57, 11.06], [2.48, 1.87, 11.38], [3.47, 3.47, 11.92], [2.49, 5.06, 12.46], [1.24, 1.37, 12.78], [-2.49, 8.23, 13.55], [6.48, 4.67, 14.1], [-4.97, 6.26, 14.64], [3.73, 2.82, 15.42], [2.49, 4.28, 15.73], [0.98, 0.72, 16.27], [-2.49, 7.46, 16.82], [-1.24, 8.92, 17.13], [-4.97, 5.49, 17.91], [-3.47, 7.07, 18.45], [2.49, 3.51, 19.0], [-6.22, 5.23, 19.77], [-2.49, 6.69, 20.08], [-1.51, 8.28, 20.63], [4.97, 4.72, 21.17], [-3.73, 6.18, 21.49], [2.49, 2.74, 22.26], [4.01, 4.32, 22.8], [-2.57, 5.86, 23.4], [1.22, 2.44, 24.15], [5.01, 3.92, 24.4], [-4.0, 5.51, 25.14], [2.51, 2.03, 25.51], [3.72, 3.48, 25.77], [6.97, 5.0, 27.08], [1.84, 1.94, 27.45], [-2.41, 8.18, 27.5], [1.21, 3.15, 6.8], [0.27, 4.5, 7.61], [-1.51, 1.06, 7.42], [-2.51, 2.56, 8.1], [-1.32, 4.15, 8.44], [-0.06, 0.73, 9.17], [4.0, 7.39, 9.76], [0.01, 3.86, 10.25], [6.22, 5.57, 11.06], [-2.49, 1.87, 11.38], [-1.51, 3.47, 11.92], [-2.49, 5.06, 12.46], [3.73, 6.52, 12.78], [0.0, 3.08, 13.55], [1.51, 4.67, 14.1], [4.97, 6.26, 14.64], [-1.24, 2.82, 15.42], [-2.49, 4.28, 15.73], [3.47, 5.87, 16.27], [0.0, 2.31, 16.82], [1.24, 3.77, 17.13], [4.97, 5.49, 17.91], [-0.98, 1.93, 18.45], [-2.49, 3.51, 19.0], [3.73, 5.23, 19.77], [0.0, 1.54, 20.08], [0.98, 3.13, 20.63], [0.0, 4.72, 21.17], [-1.24, 1.03, 21.49], [-2.49, 2.74, 22.26], [-0.97, 4.33, 22.82], [-0.04, 0.74, 23.36], [3.66, 7.62, 24.01], [0.0, 3.93, 24.46], [5.98, 5.49, 25.02], [-2.57, 1.95, 25.39], [-1.39, 3.44, 25.78], [2.16, 5.1, 27.26], [3.79, 6.65, 26.84], [-0.35, 2.59, 27.47], [-2.51, 5.99, 39.23], [-3.01, 3.42, 39.23], [-5.28, 5.13, 39.32], [-0.25, 7.7, 39.32], [7.18, 5.06, 39.3], [2.22, 7.64, 39.3], [0.72, 6.11, 37.25], [1.22, 8.69, 37.25], [3.36, 6.88, 37.33], [-1.42, 4.31, 37.33], [-1.54, 1.91, 37.34], [-3.99, 4.48, 37.34], [-2.47, 5.94, 35.31], [-3.05, 3.36, 35.32], [-5.1, 5.18, 35.29], [-0.42, 7.75, 35.29], [-0.16, 10.16, 35.29], [2.1, 7.58, 35.3], [0.7, 6.11, 33.28], [1.24, 8.69, 33.29], [3.32, 6.91, 33.3], [-1.38, 4.31, 33.27], [-1.6, 1.88, 33.3], [-3.9, 4.43, 33.27], [-2.52, 5.92, 31.38], [-3.01, 3.36, 31.26], [-5.14, 5.17, 31.26], [-0.4, 7.73, 31.34], [-0.16, 10.17, 31.37], [2.18, 7.58, 31.27], [0.55, 6.14, 29.13], [1.15, 8.66, 29.42], [3.53, 6.84, 29.18], [-1.51, 4.31, 29.26], [-1.57, 1.88, 29.38], [-4.02, 4.39, 29.26], [4.95, 5.99, 39.23], [4.46, 3.42, 39.23], [2.18, 5.13, 39.32], [-0.25, 2.56, 39.32], [-0.28, 5.06, 39.3], [2.22, 2.49, 39.3], [0.72, 0.97, 37.25], [1.22, 3.54, 37.25], [-4.11, 6.88, 37.33], [6.05, 4.31, 37.33], [-1.54, 7.05, 37.34], [3.48, 4.48, 37.34], [4.99, 5.94, 35.31], [4.41, 3.36, 35.32], [2.37, 5.18, 35.29], [-0.42, 2.61, 35.29], [-0.16, 5.01, 35.29], [2.1, 2.44, 35.3], [0.72, 0.98, 33.32], [1.25, 3.54, 33.28], [-4.15, 6.88, 33.3], [6.06, 4.32, 33.31], [-1.63, 7.02, 33.33], [3.54, 4.47, 33.27], [4.95, 5.95, 31.37], [4.42, 3.36, 31.33], [2.28, 5.2, 31.2], [-0.33, 2.59, 31.26], [-0.19, 5.01, 31.21], [2.18, 2.44, 31.23], [0.6, 0.9, 29.21], [1.32, 3.49, 29.21], [-4.0, 6.83, 29.17], [5.98, 4.41, 29.38], [-1.65, 7.09, 29.48], [3.53, 4.4, 29.31]], "largest_force_eV_per_A": 0.046}, "run_times": ["structure search with the learned potential PET-MAD and D3 (192 atoms): 518 s on 16 vCPUs (AMD EPYC).", "r²SCAN+rVV10 potentials and edges of a bulk crystal in our DFT code (8 atoms): 5 s on 16 vCPUs (AMD EPYC).", "HSE06 band edges of a bulk crystal in our DFT code (8 atoms): 9 s on 16 vCPUs (AMD EPYC).", "r²SCAN+rVV10 relaxation of a slab in our DFT code, 5 runs (72 to 192 atoms): 62 to 414 s each on 16 vCPUs (AMD EPYC, Intel Xeon).", "r²SCAN+rVV10 single point of a slab in our DFT code, 2 runs (192 atoms): 273 to 284 s each on 60 vCPUs (AMD EPYC, Intel Xeon).", "r²SCAN+rVV10 single point of a slab in our DFT code, 3 runs (72 to 120 atoms): 53 to 154 s each on 16 vCPUs (AMD EPYC, Intel Xeon)."]}